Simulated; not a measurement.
{"series": "Wet etching by HF₂⁻, with 6 further water molecules: Si(SiH₃)–SiH₃, with H or OH on the centre", "what_changes": "the number of OH groups on the centre", "about": "These values are gathered from the members' own records, and the series may have further members that aren't given here. A pair of members is compared in the methods that have both. The methods disagree on it if two put it in opposite orders, each by more than any stated margin, and it's otherwise too close to tell if one is within that margin. Signs are counted likewise. A percentage is null where the mean size is within the margin. Agreement between methods doesn't show that they're right.", "quantities": [{"quantity": "the free-energy barrier at 25 °C, in kJ/mol, as the largest rise from the separate reactants, their complex or an intermediate", "methods_and_checks": ["Each cluster is a free molecule, whose name gives the bond that breaks after a dash, or as atoms 1 and 2 of its SMILES, and one step's rate isn't a film's etch rate. The functionals' values are def2-TZVPD single points by PySCF 2.15.1, in SMD water unless another continuum is named, on B3LYP-D4's structures, which a learned potential proposed, and with B3LYP-D4's vibrations. Any CCSD(T) is Psi4 1.11's DLPNO, with MP2's correction to the basis limit and ωB97M-V's solvation. The separate reactants are the cluster alone, and the etchant with its waters, each at 1 mol/L but for water, which is pure. Every method's barrier is along the path whose top is the lowest found by ωB97M-V, though it may start from a minimum beside that path, and every method's highest free energy is on that same path, which needn't be the lowest by the other methods. These calculations missed their check against measurements. ωB97M-V's barriers are 13 kJ/mol (17%) off on average for molecules in water, and order 49 of 53 clearly different pairs rightly, but its differences are about as far off as the measured ones are large. Against films' etch rates it's 27 kJ/mol (30%) off for Si, Ge and their compounds, and 44 (54%) too low for metals' oxides. It orders only 24 of 35 clear pairs of films rightly, and wrongly makes nitride faster than silica in dilute HF, and Ge slower than Si in H₂O₂."], "members": [{"member": "SiH₂(SiH₃)–SiH₃", "note": "Associative. Its record lists a doubt.", "ωB97M-V": 111.5, "PBE0-D3(BJ)": 118.3, "r²SCAN-D4": 119.6, "LC-ωPBE-D3(BJ)": 128.3, "ωB97M-V in C-PCM": 112.4}, {"member": "Si(SiH₃)(OH)₂–SiH₃", "note": "Associative.", "ωB97M-V": 57.1, "PBE0-D3(BJ)": 56.5, "r²SCAN-D4": 53.3, "LC-ωPBE-D3(BJ)": 73.2, "ωB97M-V in C-PCM": 55.4}], "agreement": {"margin": 4.0, "all methods": {"on_each_member's_sign": {"agree": 2, "disagree": 0}, "on_each_pair's_order": {"agree": 1, "disagree": 0}}, "PBE0-D3(BJ) against ωB97M-V": {"on_each_member's_sign": {"agree": 2, "disagree": 0}, "on_each_pair's_order": {"agree": 1, "disagree": 0}, "mean_difference": 3.1, "mean_absolute_difference_as_percent_of_the_mean_size": 4.4, "mean_absolute_difference_in_changes_between_members_as_percent_of_their_mean_size": 13.6}, "r²SCAN-D4 against ωB97M-V": {"on_each_member's_sign": {"agree": 2, "disagree": 0}, "on_each_pair's_order": {"agree": 1, "disagree": 0}, "mean_difference": 2.15, "mean_absolute_difference_as_percent_of_the_mean_size": 7.1, "mean_absolute_difference_in_changes_between_members_as_percent_of_their_mean_size": 21.9}, "LC-ωPBE-D3(BJ) against ωB97M-V": {"on_each_member's_sign": {"agree": 2, "disagree": 0}, "on_each_pair's_order": {"agree": 1, "disagree": 0}, "mean_difference": 16.5, "mean_absolute_difference_as_percent_of_the_mean_size": 19.5, "mean_absolute_difference_in_changes_between_members_as_percent_of_their_mean_size": 1.3}, "ωB97M-V in C-PCM against ωB97M-V": {"on_each_member's_sign": {"agree": 2, "disagree": 0}, "on_each_pair's_order": {"agree": 1, "disagree": 0}, "mean_difference": -0.4, "mean_absolute_difference_as_percent_of_the_mean_size": 1.5, "mean_absolute_difference_in_changes_between_members_as_percent_of_their_mean_size": 4.8}}}, {"quantity": "the path's highest free energy above the separate reactants at 25 °C, in kJ/mol", "methods_and_checks": ["Each cluster is a free molecule, whose name gives the bond that breaks after a dash, or as atoms 1 and 2 of its SMILES, and one step's rate isn't a film's etch rate. The functionals' values are def2-TZVPD single points by PySCF 2.15.1, in SMD water unless another continuum is named, on B3LYP-D4's structures, which a learned potential proposed, and with B3LYP-D4's vibrations. Any CCSD(T) is Psi4 1.11's DLPNO, with MP2's correction to the basis limit and ωB97M-V's solvation. The separate reactants are the cluster alone, and the etchant with its waters, each at 1 mol/L but for water, which is pure. Every method's barrier is along the path whose top is the lowest found by ωB97M-V, though it may start from a minimum beside that path, and every method's highest free energy is on that same path, which needn't be the lowest by the other methods. These calculations missed their check against measurements. ωB97M-V's barriers are 13 kJ/mol (17%) off on average for molecules in water, and order 49 of 53 clearly different pairs rightly, but its differences are about as far off as the measured ones are large. Against films' etch rates it's 27 kJ/mol (30%) off for Si, Ge and their compounds, and 44 (54%) too low for metals' oxides. It orders only 24 of 35 clear pairs of films rightly, and wrongly makes nitride faster than silica in dilute HF, and Ge slower than Si in H₂O₂."], "members": [{"member": "SiH₂(SiH₃)–SiH₃", "ωB97M-V": 111.5, "PBE0-D3(BJ)": 118.3, "r²SCAN-D4": 119.6, "LC-ωPBE-D3(BJ)": 128.3, "ωB97M-V in C-PCM": 112.4}, {"member": "Si(SiH₃)(OH)₂–SiH₃", "ωB97M-V": 57.1, "PBE0-D3(BJ)": 56.5, "r²SCAN-D4": 53.3, "LC-ωPBE-D3(BJ)": 73.2, "ωB97M-V in C-PCM": 55.4}], "agreement": {"margin": 4.0, "all methods": {"on_each_member's_sign": {"agree": 2, "disagree": 0}, "on_each_pair's_order": {"agree": 1, "disagree": 0}}, "PBE0-D3(BJ) against ωB97M-V": {"on_each_member's_sign": {"agree": 2, "disagree": 0}, "on_each_pair's_order": {"agree": 1, "disagree": 0}, "mean_difference": 3.1, "mean_absolute_difference_as_percent_of_the_mean_size": 4.4, "mean_absolute_difference_in_changes_between_members_as_percent_of_their_mean_size": 13.6}, "r²SCAN-D4 against ωB97M-V": {"on_each_member's_sign": {"agree": 2, "disagree": 0}, "on_each_pair's_order": {"agree": 1, "disagree": 0}, "mean_difference": 2.15, "mean_absolute_difference_as_percent_of_the_mean_size": 7.1, "mean_absolute_difference_in_changes_between_members_as_percent_of_their_mean_size": 21.9}, "LC-ωPBE-D3(BJ) against ωB97M-V": {"on_each_member's_sign": {"agree": 2, "disagree": 0}, "on_each_pair's_order": {"agree": 1, "disagree": 0}, "mean_difference": 16.5, "mean_absolute_difference_as_percent_of_the_mean_size": 19.5, "mean_absolute_difference_in_changes_between_members_as_percent_of_their_mean_size": 1.3}, "ωB97M-V in C-PCM against ωB97M-V": {"on_each_member's_sign": {"agree": 2, "disagree": 0}, "on_each_pair's_order": {"agree": 1, "disagree": 0}, "mean_difference": -0.4, "mean_absolute_difference_as_percent_of_the_mean_size": 1.5, "mean_absolute_difference_in_changes_between_members_as_percent_of_their_mean_size": 4.8}}}]}